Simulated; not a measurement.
{"reaction": "Rh(acac)(cod) + Si2H6 → Rh(SiH3)(cod) + SiH3OC(CH3)(CHC(CH3)(O))", "what": "Silylation in the gas: acac on Rh changes places with SiH3 on the Si of Si2H6.", "abbreviations": {"acac": "acetylacetonate, C5H7O2", "cod": "1,5-cyclooctadiene, C8H12"}, "about": "One reaction of two uncharged molecules in the gas. The first is a precursor for atomic layer or chemical vapour deposition, a fragment of one or the product of its earlier exchanges, and the other a co-reactant, etchant, by-product or radical that it may meet. Such reactions run where doses overlap, and are only analogues of those on a surface. The reaction was listed by rule, so the same pair may react faster in another way, and its molecules may never have been made. Each is taken as a monomer, though some, such as BH3 and many of Al's, dimerise. Formulas show which atoms are joined, and no multiple bonds.", "method": {"program": "PySCF 2.15.1, in Gaussian basis sets with density fitting. Elements beyond Kr have scalar-relativistic core potentials, and lighter ones no relativity.", "search": "The learned potential OrbMol-v2 searched each molecule's shapes, conformers and spins. It sought the path from random guesses with the bonds half made, and by drawing the free molecules together, and followed each saddle down on both sides. Isomers of one complex are taken to interconvert freely.", "structures": "The lowest few forms of each molecule and the lowest path's saddles were relaxed in ωB97X-D3(BJ), in def2-TZVP with def2-SVP on C and H. So were that path's intermediates, and the reactants' complex and the deepest one where the potential binds them by over 34 kJ/mol, in one whole spin. That functional also gave the harmonic vibrations (by finite differences), the dipoles, the Mayer bond orders and the Hirshfeld charges, whose free atoms are spherical, spin-restricted Hartree–Fock ones.", "energies": "Single points on those structures in def2-TZVPD, with no counterpoise correction. ωB97M-V is the main method, and each molecule has the spin that is lowest in it. Open shells are unrestricted, and so is a singlet saddle, pair's complex or molecule with a partly filled d shell, where ωB97X-D3(BJ) finds that lower. Those states were tested for stability only in that functional, from which the others start. The d⁰ molecules of Cr, Ru and Os were tested too, unless a doubt says otherwise, but are taken as open shells only where all four functionals prefer that by 8 kJ/mol or more, since exact exchange favours it. Other singlet molecules are restricted and untested. r²SCAN has no exact exchange, and usually puts barriers too low. Spin–orbit coupling is left out, but for the levels of free O, OH and halogen atoms, which are from separate first-order PBE0 runs in our DFT code.", "thermal_terms": "Ideal gases at 1 bar, of rigid rotors with unscaled harmonic vibrations, each in one conformer. The entropy of modes under about 100 cm⁻¹ is damped by Grimme's formula. All the methods share these terms.", "rates": "Transition-state theory from the free reactants over each saddle, with Eckart's tunnelling. That is in series with their meeting, as hard spheres 5 Å across, and with the products' parting, by detailed balance with such a meeting (or for a single product, with its falling apart at kT/h). They're forward rates, in the limit of high pressure, with any complex in a steady state. An error of 10 kJ/mol changes one eightfold at 300 °C. The shared entropies' error can be tenfold too, and isn't in the spread."}, "known_errors": ["Against measurements on small molecules, ωB97M-V missed three of our five marks. Its reaction enthalpies are off by 7 kJ/mol on average (8%) in 27 cases with no transition metal, which passed, and by 20 (24%) in 14 with one, which missed. Its 16 rates of abstraction are off threefold on average, which passed. Its 12 other rates are off twentyfold, and their changes between like cases by 106%, which missed. The worst are its only two of transition metals: Ti(NMe2)4 with NH3 is ten million times too slow, for no known reason, and Fe(CO)4 with H2, which changes spin, 20,000 times too fast. Its 20 activation energies are off by 7 kJ/mol (42%), which missed. In that order CCSD(T), which lacks that Ti case, is off by 6%, 16%, elevenfold, eightfold and 21%. Four more cases have no calculated rate. Nearly all the rates are of silanes and germanes, and none is of Mo, W, Ru, Rh or Ir, nor of an exchange between centres, a silylation, an addition to an oxo or a transfer of O.", "In 47 random cases with a rate, most of them small, a separate search from other random starts gave one over ten times higher in 1 (2%), by 300,000 times, and over ten times lower in 2.", "DFT refines only the potential's lowest saddle for a stage, unless that fails. "], "molecules": {"Rh(acac)(cod)": {"spin": "singlet", "reacting_bonds": ["Rh–O 2.05 Å, order 0.35; summed over that group's 2 donor atoms, 0.70"], "charges_e": ["Rh +0.34"], "dipole_D": 0.47, "symmetry_number": 2}, "Si2H6": {"spin": "singlet", "reacting_bonds": ["Si–Si 2.33 Å, order 0.95"], "charges_e": ["Si +0.20"], "dipole_D": 0.0, "symmetry_number": 6}, "Rh(SiH3)(cod)": {"spin": "singlet", "reacting_bonds": ["Rh–Si 2.33 Å, order 0.93"], "charges_e": ["Rh +0.24"], "dipole_D": 4.22, "symmetry_number": 1}, "SiH3OC(CH3)(CHC(CH3)(O))": {"spin": "singlet", "reacting_bonds": ["Si–O 1.70 Å, order 0.90; summed over that group's 2 donor atoms, 1.13"], "charges_e": ["Si +0.35"], "dipole_D": 3.84, "symmetry_number": 1}}, "reaction_enthalpy_at_298_K_kJ_mol": {"ωB97M-V": 97.7, "PW6B95-D3(BJ)": 95.8, "PBE0-D3(BJ)": 105.7, "r²SCAN-D4": 116.2, "range": "20.4 kJ/mol, 20% of their mean size", "signs": "agree"}, "of_which_zero_point_kJ_mol": 0.0, "reaction_entropy_at_298_K_J_mol_K": 42.5, "ωB97M-V_reaction_free_energy_at_1_bar_kJ_mol": {"100 °C": 81.9, "200 °C": 77.6, "300 °C": 73.4, "400 °C": 69.2}, "paths": [{"whole_spin": "singlet", "tries": 344, "path": "The lowest found. A lower one may exist.", "another_search": "Those tries were in two searches, of which the other found no path.", "stages": [{"saddle_between": "the reactants' complex and an intermediate that of the reacting bonds has only the old Rh–O and the new Rh–Si, by descents on the potential, whose saddle is like this one", "imaginary_mode_cm-1": "136i", "enthalpy_over_the_free_reactants_at_298_K_kJ_mol": {"ωB97M-V": 42.3, "PW6B95-D3(BJ)": 35.9, "PBE0-D3(BJ)": 42.7, "r²SCAN-D4": 42.2, "range": "6.8 kJ/mol, 17% of their mean size", "signs": "agree"}, "of_which_zero_point_kJ_mol": 7.8, "entropy_at_298_K_J_mol_K": -180.4, "parting": ["Rh–O 2.05 Å, order 0.37; summed over that group's 2 donor atoms, 0.69", "Si–Si 2.38 Å, order 0.84"], "forming": ["Rh–Si 2.76 Å, order 0.26", "Si–O 2.84 Å, order 0.02"], "other_bonds_between_the_two": ["Rh–Si 2.92 Å, order 0.18"], "charge_on_the_first_reactants_atoms_e": 0.13, "structure_Å": "Rh 0.00 0.00 0.00; C 2.74 0.74 -3.45; H 2.56 0.92 -4.52; H 3.44 -0.10 -3.34; H 3.22 1.62 -3.00; C 1.47 0.42 -2.68; O 1.61 0.34 -1.43; C 0.28 0.22 -3.40; H 0.33 0.30 -4.49; C -0.98 -0.07 -2.84; C -2.17 -0.25 -3.76; H -2.94 0.48 -3.49; H -1.90 -0.14 -4.82; H -2.59 -1.26 -3.59; O -1.25 -0.18 -1.61; C -1.18 1.58 0.64; H -1.65 1.99 -0.26; C -1.72 0.35 1.12; H -2.57 -0.05 0.57; C -1.63 -0.10 2.57; H -2.32 0.49 3.21; H -1.99 -1.14 2.62; C -0.19 -0.04 3.10; H -0.01 0.91 3.64; H -0.03 -0.84 3.84; C 0.84 -0.19 1.99; H 1.42 -1.12 2.01; C 1.43 0.88 1.31; H 2.39 0.69 0.82; C 1.07 2.34 1.47; H 1.49 2.87 0.60; H 1.58 2.76 2.36; C -0.45 2.58 1.52; H -0.67 3.60 1.18; H -0.82 2.51 2.55; Si 1.61 -2.36 -0.57; H 2.64 -1.48 0.01; H 1.64 -2.36 -2.06; H 2.00 -3.74 -0.13; Si -0.59 -2.68 0.28; H -0.64 -4.04 -0.34; H -1.92 -2.12 -0.05; H -0.47 -2.92 1.74"}, {"saddle_between": "an intermediate that of the reacting bonds has only the old Rh–O and the new Rh–Si and the products' complex, by descents on the potential, whose saddle is like this one", "imaginary_mode_cm-1": "142i", "enthalpy_over_the_free_reactants_at_298_K_kJ_mol": {"ωB97M-V": 28.1, "PW6B95-D3(BJ)": 29.2, "PBE0-D3(BJ)": 41.4, "r²SCAN-D4": 41.2, "range": "13.3 kJ/mol, 38% of their mean size", "signs": "agree"}, "of_which_zero_point_kJ_mol": 8.0, "entropy_at_298_K_J_mol_K": -182.7, "parting": ["Rh–O 2.25 Å, order 0.23; summed over that group's 2 donor atoms, 0.36", "Si–Si 3.07 Å, order 0.10"], "forming": ["Rh–Si 2.29 Å, order 0.92", "Si–O 1.76 Å, order 0.73"], "other_bonds_between_the_two": ["Rh–Si 2.60 Å, order 0.44"], "charge_on_the_first_reactants_atoms_e": 0.17, "structure_Å": "Rh 0.00 0.00 0.00; C 0.48 1.07 -4.44; H 0.77 0.51 -5.33; H 1.11 1.96 -4.34; H -0.56 1.42 -4.56; C 0.59 0.21 -3.21; O 0.54 0.84 -2.03; C 0.78 -1.13 -3.31; H 0.88 -1.53 -4.32; C 0.87 -2.11 -2.23; C 1.19 -3.53 -2.65; H 0.39 -3.91 -3.29; H 2.13 -3.55 -3.23; H 1.29 -4.17 -1.76; O 0.69 -1.87 -1.04; C 2.01 -0.34 1.31; H 2.41 -1.17 0.71; C 2.08 0.92 0.80; H 2.56 1.07 -0.17; C 1.70 2.16 1.59; H 2.45 2.33 2.38; H 1.77 3.02 0.91; C 0.29 2.11 2.21; H 0.35 1.85 3.28; H -0.13 3.13 2.19; C -0.71 1.17 1.54; H -1.66 1.66 1.29; C -0.83 -0.23 1.85; H -1.85 -0.63 1.84; C 0.06 -1.02 2.79; H -0.05 -2.09 2.52; H -0.30 -0.93 3.83; C 1.55 -0.65 2.72; H 2.15 -1.49 3.11; H 1.76 0.21 3.36; Si -0.53 2.11 -1.43; H 0.37 3.00 -0.67; H -1.92 2.17 -0.90; H -0.74 2.78 -2.75; Si -2.10 -0.45 -0.80; H -2.27 -0.04 -2.24; H -3.24 0.19 -0.07; H -2.38 -1.93 -0.80"}], "lowest_complexes_found": [{"what": "an intermediate that of the reacting bonds has only the old Rh–O and the new Rh–Si", "enthalpy_over_the_free_reactants_at_298_K_kJ_mol": {"ωB97M-V": -43.4, "PW6B95-D3(BJ)": -33.9, "PBE0-D3(BJ)": -27.1, "r²SCAN-D4": -34.8, "range": "16.3 kJ/mol, 47% of their mean size", "signs": "agree"}, "entropy_at_298_K_J_mol_K": -169.9, "parting": ["Rh–O 2.05 Å, order 0.42; summed over that group's 2 donor atoms, 0.77", "Si–Si 2.94 Å, order 0.15"], "forming": ["Rh–Si 2.30 Å, order 0.89", "Si–O 2.72 Å, order 0.00; summed over that group's 2 donor atoms, 0.03"], "other_bonds_between_the_two": ["Rh–Si 2.33 Å, order 0.90"], "charge_on_the_first_reactants_atoms_e": 0.24}]}], "rates": {"°C": [100, 200, 300, 400], "log10_rate_constant_cm3_per_molecule_and_s": {"ωB97M-V": [-21.9, -20.4, -19.5, -18.8], "PW6B95-D3(BJ)": [-21.2, -19.8, -19.0, -18.4], "PBE0-D3(BJ)": [-22.5, -20.7, -19.8, -19.1], "r²SCAN-D4": [-23.7, -20.8, -19.8, -19.1], "range": [2.5, 1.0, 0.8, 0.7]}, "ωB97M-V_log10_chance_per_collision": [-12.4, -11.0, -10.1, -9.4], "ωB97M-V_limited_at_300_°C_by": "a saddle", "ωB97M-V_tunnelling_factor_at_the_highest_saddle": [1.0, 1.0, 1.0, 1.0]}, "doubts": ["Some of these results are doubtful; see the notes after them."], "notes_on_the_results": {"doubts": ["Only one of the two searches found the lowest saddle, and it found no other near it. So this pair's saddles are easily missed, and a far lower one may exist."]}, "run_times": ["search over shapes, conformers and spins, with the learned potential OrbMol-v2, 2 runs (25 to 35 atoms): 74 to 163 s each on 16 vCPUs (AMD EPYC).", "ωB97X-D3(BJ) relaxations and vibrations, and single points in four functionals, in PySCF (35 atoms): 6,096 s on 16 vCPUs (AMD EPYC).", "search over shapes, conformers and spins, with the learned potential OrbMol-v2, 2 runs (8 to 18 atoms): 16 to 99 s each on 4 vCPUs (AMD EPYC, Intel Xeon).", "ωB97X-D3(BJ) relaxations and vibrations, and single points in four functionals, in PySCF (8 atoms): 60 s on 4 vCPUs (AMD EPYC).", "ωB97X-D3(BJ) relaxations and vibrations, and single points in four functionals, in PySCF, 2 runs (18 to 25 atoms): 952 to 3,254 s each on 8 vCPUs (AMD EPYC).", "search for a reaction's path, with the learned potential OrbMol-v2 (43 atoms): 3,330 s on 16 vCPUs (AMD EPYC).", "ωB97X-D3(BJ) relaxation of a complex, in PySCF, 2 runs (43 atoms): 5,546 to 6,241 s each on 32 vCPUs (AMD EPYC).", "search for a reaction's path, with the learned potential OrbMol-v2 (43 atoms): 4,817 s on 32 vCPUs (AMD EPYC).", "ωB97X-D3(BJ) saddle search and vibrations, and single points in four functionals, in PySCF, 2 runs (43 atoms): 8,832 to 9,649 s each on 32 vCPUs (AMD EPYC, Intel Xeon).", "ωB97X-D3(BJ) relaxation of a complex, its vibrations, and single points in four functionals, in PySCF (43 atoms): 10,771 s on 32 vCPUs (AMD EPYC)."]}